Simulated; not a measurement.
{"series": "Adsorption of AcOH on TiN(111), beyond DFT", "what_changes": "how the surface is ended", "about": "These values are gathered from the members' own records, and the series may have further members that aren't given here. A pair of members is compared in the methods that have both. The methods disagree on it if two put it in opposite orders, each by more than any stated margin, and it's otherwise too close to tell if one is within that margin. Signs are counted likewise. A percentage is null where the mean size is within the margin. Agreement between methods doesn't show that they're right.", "quantities": [{"quantity": "adsorption energy, in eV", "methods_and_checks": ["Plane-wave PAW DFT, with one adsorbate in a periodic slab's cell. A learned potential proposed the poses, r²SCAN+rVV10 relaxed the best, and the other functionals took its lowest structure, which they relaxed again on metals and left as it was elsewhere, so another form may be lower in them. Each value is for the lowest structure found in which the adsorbate stays whole, counted from the clean slab and the free adsorbate, and is negative for binding. A member that reacted in every start, or in effect in its lowest structure, is missing. Reactions weren't searched for and no barrier was calculated, so a member with no remark on a lower product may be only metastable too. Members can also differ in their cell, as each one's coverage shows, and unlike surfaces in their slab's thickness and in how fully they're ended. The methods beyond DFT are single points on r²SCAN+rVV10's structures. The RPA takes the whole slab and PBEsol's orbitals, and rSE adds renormalised single excitations. A CCSD(T)-corrected value is RPA+rSE's on the slab, or failing that r²SCAN+rVV10's, plus CCSD(T)'s difference from it on a capped cluster."], "members": [{"member": "TiN(111), with a full layer of NH in the places of the next N", "note": "1.1 per nm²; hydrogen-bonded; in r²SCAN+rVV10 its class is unchecked against measurements; in RPA its class is unchecked against measurements", "RPA": -0.44, "r²SCAN+rVV10": -0.57, "rev-vdW-DF2": -0.49, "vdW-DF2": -0.39}, {"member": "TiN(111), with a full layer of O in the places of the next N", "note": "1.1 per nm²; O bonded to the surface's Ti at 1.99 Å, hydrogen-bonded, with 3 Ti–N bonds of the slab opened; the search also met a lower product of a reaction, at -1.31 eV in r²SCAN+rVV10; in r²SCAN+rVV10 its class is unchecked against measurements; in RPA its class is unchecked against measurements", "RPA": -0.57, "r²SCAN+rVV10": -0.83, "rev-vdW-DF2": -0.71, "vdW-DF2": -1.24}, {"member": "TiN(111), with a full layer of O in the places of the next N, and H on one O in three", "note": "1.1 per nm²; hydrogen-bonded; in r²SCAN+rVV10 its class is unchecked against measurements; in RPA its class is unchecked against measurements", "RPA": -0.8, "r²SCAN+rVV10": -0.97, "rev-vdW-DF2": -0.89, "vdW-DF2": -0.79}], "agreement": {"margin": 0.05, "all methods": {"on_each_member's_sign": {"agree": 3, "disagree": 0}, "on_each_pair's_order": {"agree": 2, "disagree": 1}}, "r²SCAN+rVV10 against RPA": {"on_each_member's_sign": {"agree": 3, "disagree": 0}, "on_each_pair's_order": {"agree": 3, "disagree": 0}, "mean_difference": -0.187, "mean_absolute_difference_as_percent_of_the_mean_size": 30.9, "mean_absolute_difference_in_changes_between_members_as_percent_of_their_mean_size": 36.1}, "rev-vdW-DF2 against RPA": {"on_each_member's_sign": {"agree": 3, "disagree": 0}, "on_each_pair's_order": {"agree": 3, "disagree": 0}, "mean_difference": -0.0933, "mean_absolute_difference_as_percent_of_the_mean_size": 15.5, "mean_absolute_difference_in_changes_between_members_as_percent_of_their_mean_size": 25.0}, "vdW-DF2 against RPA": {"on_each_member's_sign": {"agree": 3, "disagree": 0}, "on_each_pair's_order": {"agree": 2, "disagree": 1}, "mean_difference": -0.203, "mean_absolute_difference_as_percent_of_the_mean_size": 40.3, "mean_absolute_difference_in_changes_between_members_as_percent_of_their_mean_size": 200.0}}}]}